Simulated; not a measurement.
{"material": "P-3m1 MgBe₂N₂(0001) on I4₁/amd YPO₄(110)", "family": "junctions of semiconductors and insulators", "design": {"substrate": "YPO4", "film": "MgBe2N2", "fit": 1}, "method": "One abrupt interface between two stoichiometric slabs in vacuum, at 0 K, with the film strained to the substrate. Indices are on the axes of each space group's standard setting. Each crystal was relaxed beforehand in r²SCAN+rVV10 in VASP. The learned potential PET-MAD ranked its faces and endings, and with D3 chose the arrangement, and but for magnetic metals and some other magnets set the film's thinning and inner displacements and each slab's far face, which DFT holds as they are. r²SCAN+rVV10 in our DFT code (PAW, 480 eV, dipole correction) relaxed up to 6 Å on each side of the interface, and the same atoms of each slab alone, for up to three pairs of endings. The values are those of the pair with the highest work of separation less the cost of its two cuts, which is the potential's less what the bare slabs gain in DFT. Band edges are those of the unstrained bulk crystals in HSE06, plus any spin–orbit shift from r²SCAN in VASP, lined up by the atoms' potentials in each slab's middle, and followed to the interface along any field there.", "check_against_measurements": {"summary": "The valence offsets were compared with published measurements on 103 pairs, whatever face was measured, and the conduction offsets on 40, many of them derived from measured gaps. They were 0.91 and 0.93 eV off (root mean square). Half of the valence offsets were within 0.38 eV, but 19 missed by over 1 eV, and the worst by 3.9 eV. Sorted afterwards, those with a face that is said to be made neutral by a partly filled plane, or with a warning of a field, did no better than predicting no change, and those with a gap of over 6 eV were about 1.2 eV off. The work and the dipole are unchecked. About a fifth of the library was added after this comparison: most of its magnets, ordered alloys and semimetals, every crystal of over 24 atoms, and those with Pr, Nd or a noble gas.", "properties": {"valence offset": {"bar": "missed, with a mean error in a change of 0.92 eV, against a bar of 0.35 and 1.76 for predicting no change", "least_change_taken_as_resolved": "0.95 eV"}, "conduction offset": {"bar": "missed, with a mean error in a change of 0.70 eV, against a bar of 0.35 and 1.42 for predicting no change", "least_change_taken_as_resolved": "0.95 eV"}}}, "warnings": ["Nothing tests how far the two crystals would react in time, or whether this interface could be grown. Other faces, endings or oxygen contents can give very different values."], "substrate": {"formula": "YPO4", "space_group": "I4_1/amd", "lattice_lengths_A": [6.861, 6.861, 6.022], "face": "(110)", "cells_in_the_ending": 1, "outer_planes_before_relaxing": "O₂, YP at 0.9 Å, O₂ at 1.7 Å, O₂ at 2.4 Å", "on_the_relaxed_bare_face": "each element's outermost atom lies at a depth of 0.0 Å for O, 0.8 Å for P and 1.0 Å for Y", "hse06_gap_eV": 7.87, "r2scan_rvv10_gap_without_spin_orbit_coupling_eV": 6.61, "spin_orbit_coupling_included": true, "bare_ionisation_energy_eV": 8.97, "bare_electron_affinity_eV": 1.1}, "film": {"formula": "MgBe2N2", "space_group": "P-3m1", "lattice_lengths_A": [2.937, 2.937, 5.053], "face": "(0001)", "cells_in_the_ending": 1, "outer_planes_before_relaxing": "Be, N at 0.5 Å, Mg at 1.9 Å", "on_the_relaxed_bare_face": "each element's outermost atom lies at a depth of 0.0 Å for Be, 0.3 Å for N and 1.8 Å for Mg", "note": "The lattice lengths are the unstrained crystal's, and the bare levels the strained film's.", "hse06_gap_eV": 5.43, "r2scan_rvv10_gap_without_spin_orbit_coupling_eV": 4.77, "spin_orbit_coupling_included": false, "bare_ionisation_energy_eV": 5.15, "bare_electron_affinity_eV": -0.28}, "fit": "4 cells of MgBe₂N₂(0001) on 1 of YPO₄(110), with [2-1-10] along [1-1-1], in 29.2 Å² and 128 atoms; the film is strained by +2.5% and −4.6% in the plane and +0.6% along its normal", "values": {"valence_offset_eV": 3.58, "conduction_offset_eV": 1.13, "work_of_separation_J_per_m2": 0.95, "shortest_distance_across_A": 1.69, "interface_dipole_eV": -0.25, "alignment": "staggered (type II), with the lower conduction edge in YPO₄ and the higher valence edge in MgBe₂N₂"}, "standard_errors": {}, "definitions": {"valence_offset_eV": "The film's valence edge less the substrate's.", "conduction_offset_eV": "The film's conduction edge less the substrate's.", "work_of_separation_J_per_m2": "The energy to part the interface into two relaxed slabs, with the film still strained.", "shortest_distance_across_A": "The shortest distance between an atom of the substrate and one of the film.", "interface_dipole_eV": "How far joining raises the film's levels against the substrate's, from where a common vacuum level puts them."}, "search": ["the learned potential PET-MAD, with D3's dispersion, relaxed 32 placings, and has a work of separation of 1.17 J/m² for this one", "YPO₄ ends, before relaxing and in one cell of its face, in O₂, YP at 0.9 Å, O₂ at 1.7 Å, O₂ at 2.4 Å", "MgBe₂N₂ ends, before relaxing and in one cell of its face, in Be, N at 0.5 Å, Mg at 1.9 Å"], "other_endings": [], "bonding": "shortest distance across 1.69 Å (Be–O, the film's atom first); contacts within 1.17 times their covalent radii and 0.7 Å of both atoms' shortest: Be–O 6.8 per nm² at 1.69–1.74 Å, N–Y 3.4 per nm² at 2.52 Å, Be–Y 6.8 per nm² at 2.97–3.04 Å", "structure": {"cell_A": [[5.71, 0.0, 0.0], [-2.534, 5.117, 0.0], [0.0, 0.0, 53.76]], "symbols": "O O Y P O O O O Y P O O O O Y P O O O O Y P O O O O Y P O O O O Y P O O O O Y P O O O O Y P O O Be N Mg N Be Be N Mg N Be Be N Mg N Be Be N Mg N Be Be N Mg N Be Be N Mg N Be Be N Mg N Be Be N Mg N Be Be N Mg N Be Be N Mg N Be Be N Mg N Be Be N Mg N Be Be N Mg N Be Be N Mg N Be Be N Mg N Be Be N Mg N Be", "substrate_atoms": 48, "positions_from_the_learned_potential_A": [[4.5, 1.25, 7.24], [-1.32, 3.86, 7.23], [0.32, 5.11, 8.23], [4.44, 2.56, 8.03], [3.17, 2.28, 8.92], [0.0, 2.84, 8.93], [1.24, 0.35, 9.74], [1.93, 4.77, 9.75], [1.59, 2.56, 10.56], [5.71, 0.0, 10.59], [-0.21, 1.26, 11.44], [3.38, 3.85, 11.43], [0.53, 3.85, 12.16], [2.64, 1.26, 12.16], [-1.27, 2.56, 13.01], [2.85, 0.0, 13.01], [-0.91, 4.75, 13.86], [4.08, 0.36, 13.86], [2.82, 2.92, 14.59], [0.36, 2.19, 14.59], [-0.0, 0.0, 15.44], [1.59, 2.56, 15.44], [1.37, 3.82, 16.29], [1.81, 1.3, 16.29], [4.66, 1.3, 17.01], [-1.49, 3.82, 17.01], [2.85, 0.0, 17.86], [-1.27, 2.56, 17.86], [3.22, 2.19, 18.71], [-0.04, 2.92, 18.71], [1.23, 0.36, 19.44], [1.95, 4.75, 19.44], [1.59, 2.56, 20.29], [-0.0, 0.0, 20.29], [-0.22, 1.26, 21.16], [3.39, 3.86, 21.16], [0.57, 3.86, 21.94], [2.61, 1.25, 21.94], [4.44, 2.56, 22.69], [0.33, 5.11, 22.79], [-0.89, 4.71, 23.64], [4.08, 0.4, 23.65], [2.81, 3.01, 24.29], [0.34, 2.12, 24.27], [0.04, 0.0, 25.2], [1.57, 2.56, 25.08], [1.23, 3.8, 25.92], [1.9, 1.29, 25.88], [3.14, 0.25, 46.53], [4.62, 1.1, 46.18], [3.28, 1.94, 44.73], [3.2, 0.21, 43.32], [4.67, 1.07, 42.85], [3.21, 0.21, 41.55], [4.67, 1.07, 41.07], [3.31, 1.92, 39.67], [3.21, 0.21, 38.26], [4.68, 1.07, 37.78], [3.21, 0.21, 36.47], [4.67, 1.07, 35.99], [3.31, 1.92, 34.58], [3.21, 0.21, 33.18], [4.68, 1.07, 32.7], [3.2, 0.19, 31.4], [4.69, 1.06, 30.93], [3.32, 1.87, 29.56], [3.27, 0.21, 28.17], [4.68, 1.05, 27.79], [0.29, 0.25, 46.53], [1.76, 1.1, 46.18], [0.42, 1.94, 44.73], [0.34, 0.21, 43.32], [1.81, 1.07, 42.85], [0.35, 0.21, 41.55], [1.82, 1.07, 41.07], [0.45, 1.92, 39.67], [0.35, 0.21, 38.26], [1.82, 1.07, 37.78], [0.35, 0.21, 36.47], [1.82, 1.07, 35.99], [0.45, 1.92, 34.58], [0.35, 0.21, 33.18], [1.82, 1.07, 32.7], [0.37, 0.2, 31.38], [1.82, 1.06, 30.93], [0.52, 1.95, 29.48], [0.36, 0.11, 27.78], [1.97, 1.1, 27.54], [1.88, 2.81, 46.53], [3.35, 3.66, 46.18], [2.01, 4.49, 44.73], [1.93, 2.77, 43.32], [3.4, 3.63, 42.85], [1.94, 2.77, 41.55], [3.41, 3.63, 41.07], [2.04, 4.48, 39.67], [1.94, 2.77, 38.26], [3.41, 3.63, 37.78], [1.94, 2.77, 36.47], [3.41, 3.63, 35.99], [2.04, 4.48, 34.58], [1.94, 2.77, 33.18], [3.41, 3.63, 32.7], [1.94, 2.76, 31.4], [3.42, 3.63, 30.93], [2.04, 4.43, 29.54], [2.02, 2.74, 28.24], [3.45, 3.5, 27.78], [-0.98, 2.81, 46.53], [0.5, 3.66, 46.18], [-0.84, 4.49, 44.73], [-0.92, 2.77, 43.32], [0.55, 3.63, 42.85], [-0.92, 2.77, 41.55], [0.55, 3.63, 41.07], [-0.81, 4.48, 39.67], [-0.91, 2.77, 38.26], [0.56, 3.63, 37.78], [-0.92, 2.77, 36.47], [0.55, 3.63, 35.99], [-0.81, 4.48, 34.58], [-0.91, 2.77, 33.18], [0.56, 3.63, 32.7], [-0.9, 2.77, 31.39], [0.56, 3.62, 30.94], [-0.75, 4.47, 29.43], [-0.85, 2.71, 28.05], [0.75, 3.66, 27.56]], "relaxed_positions_A": [[4.5, 1.25, 7.24], [-1.32, 3.86, 7.23], [0.32, 5.11, 8.23], [4.44, 2.56, 8.03], [3.17, 2.28, 8.92], [0.0, 2.84, 8.93], [1.24, 0.35, 9.74], [1.93, 4.77, 9.75], [1.59, 2.56, 10.56], [5.71, 0.0, 10.59], [-0.21, 1.26, 11.44], [3.38, 3.85, 11.43], [0.53, 3.85, 12.16], [2.64, 1.26, 12.16], [-1.27, 2.56, 13.01], [2.85, 0.0, 13.01], [-0.91, 4.75, 13.86], [4.08, 0.36, 13.86], [2.82, 2.92, 14.59], [0.36, 2.19, 14.59], [0.0, 0.0, 15.44], [1.59, 2.56, 15.44], [1.37, 3.82, 16.29], [1.81, 1.3, 16.29], [4.66, 1.3, 17.01], [-1.49, 3.82, 17.01], [2.85, 0.0, 17.86], [-1.27, 2.56, 17.86], [3.22, 2.19, 18.71], [-0.04, 2.92, 18.71], [1.23, 0.36, 19.44], [1.95, 4.75, 19.44], [1.59, 2.56, 20.29], [0.0, 0.0, 20.29], [-0.22, 1.27, 21.14], [3.4, 3.85, 21.14], [0.57, 3.86, 21.9], [2.62, 1.26, 21.9], [4.44, 2.56, 22.7], [0.33, 5.12, 22.76], [-0.9, 4.71, 23.61], [4.08, 0.4, 23.62], [2.83, 3.02, 24.28], [0.36, 2.11, 24.24], [0.05, 0.01, 25.22], [1.58, 2.57, 25.07], [1.22, 3.8, 25.9], [1.91, 1.3, 25.87], [3.13, 0.24, 46.56], [4.61, 1.1, 46.21], [3.27, 1.93, 44.76], [3.19, 0.21, 43.35], [4.66, 1.07, 42.88], [3.2, 0.2, 41.58], [4.66, 1.06, 41.1], [3.3, 1.91, 39.69], [3.2, 0.2, 38.29], [4.67, 1.06, 37.81], [3.2, 0.2, 36.49], [4.66, 1.06, 36.01], [3.3, 1.91, 34.61], [3.2, 0.2, 33.2], [4.67, 1.06, 32.73], [3.2, 0.19, 31.42], [4.69, 1.05, 30.94], [3.31, 1.86, 29.58], [3.26, 0.2, 28.17], [4.66, 1.04, 27.79], [0.28, 0.24, 46.56], [1.75, 1.1, 46.21], [0.42, 1.93, 44.76], [0.33, 0.21, 43.35], [1.8, 1.07, 42.88], [0.34, 0.2, 41.58], [1.81, 1.06, 41.1], [0.44, 1.91, 39.69], [0.34, 0.2, 38.29], [1.81, 1.06, 37.81], [0.34, 0.2, 36.49], [1.81, 1.06, 36.01], [0.44, 1.91, 34.61], [0.34, 0.2, 33.2], [1.81, 1.06, 32.73], [0.36, 0.2, 31.41], [1.81, 1.05, 30.94], [0.51, 1.96, 29.51], [0.35, 0.1, 27.72], [1.96, 1.1, 27.54], [1.87, 2.8, 46.56], [3.34, 3.66, 46.21], [2.0, 4.49, 44.76], [1.92, 2.77, 43.35], [3.39, 3.63, 42.88], [1.93, 2.76, 41.58], [3.4, 3.62, 41.1], [2.03, 4.47, 39.69], [1.93, 2.76, 38.29], [3.4, 3.62, 37.81], [1.93, 2.76, 36.49], [3.4, 3.62, 36.01], [2.03, 4.47, 34.61], [1.93, 2.76, 33.2], [3.4, 3.62, 32.73], [1.94, 2.75, 31.43], [3.41, 3.62, 30.94], [2.02, 4.42, 29.57], [2.0, 2.73, 28.23], [3.44, 3.48, 27.78], [-0.99, 2.8, 46.56], [0.49, 3.66, 46.21], [-0.85, 4.49, 44.76], [-0.93, 2.77, 43.35], [0.54, 3.63, 42.88], [-0.93, 2.76, 41.58], [0.54, 3.62, 41.1], [-0.82, 4.47, 39.69], [-0.92, 2.76, 38.29], [0.55, 3.62, 37.81], [-0.93, 2.76, 36.49], [0.54, 3.62, 36.01], [-0.82, 4.47, 34.61], [-0.92, 2.76, 33.2], [0.55, 3.62, 32.73], [-0.91, 2.76, 31.41], [0.55, 3.62, 30.95], [-0.77, 4.47, 29.46], [-0.86, 2.7, 28.06], [0.74, 3.65, 27.57]], "largest_force_eV_per_A": 0.03}, "run_times": ["structure search with the learned potential PET-MAD and D3 (128 atoms): 278 s on 16 vCPUs (AMD EPYC).", "r²SCAN+rVV10 potentials and edges of a bulk crystal in our DFT code, 2 runs (5 to 12 atoms): 4 to 15 s each on 16 vCPUs (AMD EPYC, Intel Xeon).", "HSE06 band edges of a bulk crystal in our DFT code, 2 runs (5 to 12 atoms): 5 to 9 s each on 16 vCPUs (AMD EPYC).", "r²SCAN+rVV10 relaxation of a slab in our DFT code, 3 runs (48 to 128 atoms): 66 to 429 s each on 16 vCPUs (AMD EPYC, Intel Xeon).", "r²SCAN+rVV10 single point of a slab in our DFT code, 3 runs (48 to 128 atoms): 31 to 93 s each on 16 vCPUs (AMD EPYC, Intel Xeon)."]}